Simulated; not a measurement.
{"series": "Adsorption of oxidants on Si(100)-(2×1), with one NH₂ and one H on each dimer, and every NH₂ on the same side of the row", "what_changes": "the oxidant", "about": "These values are gathered from the members' own records, and the series may have further members that aren't given here. A pair of members is compared in the methods that have both. The methods disagree on it if two put it in opposite orders, each by more than any stated margin, and it's otherwise too close to tell if one is within that margin. Signs are counted likewise. A percentage is null where the mean size is within the margin. Agreement between methods doesn't show that they're right.", "quantities": [{"quantity": "adsorption energy, in eV", "methods_and_checks": ["Plane-wave PAW DFT, with one adsorbate in a periodic slab's cell. A learned potential proposed the poses, r²SCAN+rVV10 relaxed the best, and the other functionals took its lowest structure, which they relaxed again on metals and left as it was elsewhere, so another form may be lower in them. Each value is for the lowest structure found in which the adsorbate stays whole, counted from the clean slab and the free adsorbate, and is negative for binding. A member that reacted in every start, or in effect in its lowest structure, is missing. Reactions weren't searched for and no barrier was calculated, so a member with no remark on a lower product may be only metastable too. Members can also differ in their cell, as each one's coverage shows, and unlike surfaces in their slab's thickness and in how fully they're ended."], "members": [{"member": "H2O", "note": "0.8 per nm²; hydrogen-bonded; its class is unchecked against measurements", "r²SCAN+rVV10": -0.55, "rev-vdW-DF2": -0.5, "RPBE-D3": -0.46, "HSE06-D3": -0.52, "ωB97M-V": -0.53}, {"member": "H2O2", "note": "0.8 per nm²; hydrogen-bonded; the search also met a lower product of a reaction, at -5.99 eV in r²SCAN+rVV10; its class is unchecked against measurements", "r²SCAN+rVV10": -0.66, "rev-vdW-DF2": -0.62, "RPBE-D3": -0.53, "HSE06-D3": -0.6, "ωB97M-V": -0.62}, {"member": "N2O", "note": "0.8 per nm²; no bond to the surface; the search also met a lower product of a reaction, at -4.91 eV in r²SCAN+rVV10; its class is unchecked against measurements", "r²SCAN+rVV10": -0.22, "rev-vdW-DF2": -0.19, "RPBE-D3": -0.2, "HSE06-D3": -0.22, "ωB97M-V": -0.23}, {"member": "CO2", "note": "0.8 per nm²; hydrogen-bonded; the search also met a lower product of a reaction, at -0.74 eV in r²SCAN+rVV10; its class is unchecked against measurements", "r²SCAN+rVV10": -0.26, "rev-vdW-DF2": -0.22, "RPBE-D3": -0.22, "HSE06-D3": -0.25, "ωB97M-V": -0.26}], "agreement": {"margin": 0.05, "all methods": {"on_each_member's_sign": {"agree": 4, "disagree": 0}, "on_each_pair's_order": {"agree": 5, "disagree": 0, "too_close_to_tell": 1}}, "rev-vdW-DF2 against r²SCAN+rVV10": {"on_each_member's_sign": {"agree": 4, "disagree": 0}, "on_each_pair's_order": {"agree": 5, "disagree": 0, "too_close_to_tell": 1}, "mean_difference": 0.04, "mean_absolute_difference_as_percent_of_the_mean_size": 9.5, "mean_absolute_difference_in_changes_between_members_as_percent_of_their_mean_size": 3.7}, "RPBE-D3 against r²SCAN+rVV10": {"on_each_member's_sign": {"agree": 4, "disagree": 0}, "on_each_pair's_order": {"agree": 5, "disagree": 0, "too_close_to_tell": 1}, "mean_difference": 0.07, "mean_absolute_difference_as_percent_of_the_mean_size": 16.6, "mean_absolute_difference_in_changes_between_members_as_percent_of_their_mean_size": 23.6}, "HSE06-D3 against r²SCAN+rVV10": {"on_each_member's_sign": {"agree": 4, "disagree": 0}, "on_each_pair's_order": {"agree": 5, "disagree": 0, "too_close_to_tell": 1}, "mean_difference": 0.025, "mean_absolute_difference_as_percent_of_the_mean_size": 5.9, "mean_absolute_difference_in_changes_between_members_as_percent_of_their_mean_size": 12.4}, "ωB97M-V against r²SCAN+rVV10": {"on_each_member's_sign": {"agree": 4, "disagree": 0}, "on_each_pair's_order": {"agree": 5, "disagree": 0, "too_close_to_tell": 1}, "mean_difference": 0.0125, "mean_absolute_difference_as_percent_of_the_mean_size": 4.1, "mean_absolute_difference_in_changes_between_members_as_percent_of_their_mean_size": 10.6}}}]}